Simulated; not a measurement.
{"formula": "CsCu2Mn3Te6", "space_group": "C2/m", "property": "magnetic ground state among collinear orders", "method": {"name": "r²SCAN+rVV10", "program": "dft", "known_error": "On metals of V to Ni other than oxides and halides in our tests, it told rightly whether a magnet has a net moment or is an antiferromagnet in 82 of 96, made strong magnets' net moments 14% too large on average, and gave moments to 13 of 22 that have no magnetic order. Its competing phases and elements may have used any of our builds. Put on one zero, their energies agreed within 0.13 meV per atom in nine of ten, but about one magnetic run in fifty ended in another state."}, "notes": ["The moments are spins alone, and a site's is that within a sphere whose radius is about 0.4 of its atom's shortest bond.", "A label such as Mn1 counts that element's sites, in the structure's order.", "The values with spin–orbit coupling rest on a further run, with no atom moved and the spins started along c. All the others leave it out.", "The polarisation is averaged over about 0.1 eV.", "Moments that are too large can reverse the polarisation's sign, as they do in iron.", "In our tests, without rVV10, r²SCAN made most magnetic metals' net moments too large, a few by over half. A weak moment can be several times too large, and even a large one may not be real."], "caution": "Some of these results are doubtful; see the notes after them.", "values": {"magnetic_order": "ferromagnetic", "kind_of_order_is_decided_in_this_method": true, "net_moment_μB_per_formula_unit": 12.01, "magnetisation_T": 0.43, "site_moments_μB": {"Cu": -0.05, "Mn1": 4.14, "Mn2": 4.08, "Te1": -0.13, "Te2": -0.06, "Te3": -0.1}, "spin_polarisation_at_fermi_level_percent": 94, "with_spin_orbit": {"sizes_of_spin_moments_μB": {"Mn": 4.11}, "net_spin_moment_μB_per_formula_unit": 12.16}, "without_it_on_the_same_k_points": {"sizes_of_spin_moments_μB": {"Mn": 4.1}, "net_spin_moment_μB_per_formula_unit": 12.03}, "list_of_orders": [{"order": "parallel spins", "energy_meV_per_magnetic_atom": 0}, {"order": "spins opposed in none of the Mn1–Mn2 pairs at 3.95 Å, none at 5.71 Å and half of the Mn2–Mn2 pairs at 7.11 Å", "energy_meV_per_magnetic_atom": 21}, {"order": "spins opposed in all of the Mn1–Mn2 pairs at 3.95 Å, none at 5.71 Å and all of the Mn2–Mn2 pairs at 7.11 Å", "energy_meV_per_magnetic_atom": 32}, {"order": "spins opposed in all of the Mn1–Mn2 pairs at 3.95 Å, all at 5.71 Å and all of the Mn2–Mn2 pairs at 7.11 Å", "energy_meV_per_magnetic_atom": 80}]}, "structure": {"cell": {"a": 17.476, "b": 4.041, "c": 9.903, "beta": 113.04}, "sites": [["Cs", "2a", 0, 0, 0], ["Cu", "4i", 0.2793, 0, 0.0912], ["Mn", "2c", 0, 0, 0.5], ["Mn", "4i", 0.2894, 0, 0.3654], ["Te", "4i", 0.1447, 0, 0.4331], ["Te", "4i", 0.2985, 0, 0.8481], ["Te", "4i", 0.4319, 0, 0.2939]], "relaxed_in": "r²SCAN+rVV10", "starting_structure": "a guess, made by putting other elements into another crystal's structure, and relaxing or resizing it with learned potentials"}, "ground_state": {"method": "r²SCAN+rVV10", "program": "dft", "energy_above_hull_meV_per_atom": 17}, "notes_on_the_results": {"notes": ["By their coarse meshes of k-points, the list's energies can be several meV off.", "The pairs that Te bridges at over 140° are Mn–Te–Mn at 5.71 Å (180°).", "This is the lowest state found from 12 collinear starts. The list's distances and energies, per Mn, are from rougher runs with fewer k-points, on the structure relaxed from parallel spins. With the two compared states relaxed and with the full k-points, the best other state of short period (spins opposed in all of the Mn1–Mn2 pairs at 3.95 Å, none at 5.71 Å and all of Mn2–Mn2 at 7.11 Å) lies 31 meV per Mn higher. An order that turns over less often, as with two layers up and two down, or unevenly, as with one spin in four, lies closer to parallel spins, at +20 meV per Mn with the full k-points, but isn't counted as the best other state. The list leaves out further states, from +49 up.", "It isn't a half-metal: the minority spin has a gap of 0.59 eV, but the Fermi level lies 0.09 eV below it."]}}